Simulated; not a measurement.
{"material": "P-3m1 MgCl₂(0001) on P6₃/mmc WSe₂(0001)", "family": "junctions of semiconductors and insulators", "design": {"substrate": "WSe2", "film": "MgCl2", "fit": 1}, "method": "One abrupt interface between two stoichiometric slabs in vacuum, at 0 K, with the film strained to the substrate. Indices are on the axes of each space group's standard setting. Each crystal was relaxed beforehand in r²SCAN+rVV10 in VASP. The learned potential PET-MAD ranked its faces and endings, and with D3 chose the arrangement, and but for magnetic metals and some other magnets set the film's thinning and inner displacements and each slab's far face, which DFT holds as they are. r²SCAN+rVV10 in our DFT code (PAW, 480 eV, dipole correction) relaxed up to 6 Å on each side of the interface, and the same atoms of each slab alone, for up to three pairs of endings. The values are those of the pair with the highest work of separation less the cost of its two cuts, which is the potential's less what the bare slabs gain in DFT. Band edges are those of the unstrained bulk crystals in HSE06, plus any spin–orbit shift from r²SCAN in VASP, lined up by the atoms' potentials in each slab's middle, and followed to the interface along any field there.", "check_against_measurements": {"summary": "The valence offsets were compared with published measurements on 103 pairs, whatever face was measured, and the conduction offsets on 40, many of them derived from measured gaps. They were 0.91 and 0.93 eV off (root mean square). Half of the valence offsets were within 0.38 eV, but 19 missed by over 1 eV, and the worst by 3.9 eV. Sorted afterwards, those with a face that is said to be made neutral by a partly filled plane, or with a warning of a field, did no better than predicting no change, and those with a gap of over 6 eV were about 1.2 eV off. The work and the dipole are unchecked. About a fifth of the library was added after this comparison: most of its magnets, ordered alloys and semimetals, every crystal of over 24 atoms, and those with Pr, Nd or a noble gas.", "properties": {"valence offset": {"bar": "missed, with a mean error in a change of 0.92 eV, against a bar of 0.35 and 1.76 for predicting no change", "least_change_taken_as_resolved": "0.95 eV"}, "conduction offset": {"bar": "missed, with a mean error in a change of 0.70 eV, against a bar of 0.35 and 1.42 for predicting no change", "least_change_taken_as_resolved": "0.95 eV"}}}, "warnings": ["Nothing tests how far the two crystals would react in time, or whether this interface could be grown. Other faces, endings or oxygen contents can give very different values."], "substrate": {"formula": "WSe2", "space_group": "P6_3/mmc", "lattice_lengths_A": [3.299, 3.299, 13.083], "face": "(0001)", "cells_in_the_ending": 1, "outer_planes_before_relaxing": "Se, W at 1.7 Å", "on_the_relaxed_bare_face": "each element's outermost atom lies at a depth of 0.0 Å for Se and 1.7 Å for W", "hse06_gap_eV": 1.42, "r2scan_rvv10_gap_without_spin_orbit_coupling_eV": 1.12, "spin_orbit_coupling_included": true, "bare_ionisation_energy_eV": 5.12, "bare_electron_affinity_eV": 3.7}, "film": {"formula": "MgCl2", "space_group": "P-3m1", "lattice_lengths_A": [3.615, 3.615, 5.845], "face": "(0001)", "cells_in_the_ending": 1, "outer_planes_before_relaxing": "Cl, Mg at 1.4 Å, Cl at 2.7 Å", "on_the_relaxed_bare_face": "each element's outermost atom lies at a depth of 0.0 Å for Cl and 1.3 Å for Mg", "note": "The lattice lengths are the unstrained crystal's, and the bare levels the strained film's.", "hse06_gap_eV": 7.0, "r2scan_rvv10_gap_without_spin_orbit_coupling_eV": 6.38, "spin_orbit_coupling_included": false, "bare_ionisation_energy_eV": 8.97, "bare_electron_affinity_eV": 1.97}, "fit": "7 cells of MgCl₂(0001) on 9 of WSe₂(0001), with [1-540] along [11-20], in 84.8 Å² and 192 atoms; the film is strained by +3.5% and +3.5% in the plane and −2.1% along its normal", "values": {"valence_offset_eV": -3.89, "conduction_offset_eV": 1.69, "work_of_separation_J_per_m2": 0.21, "shortest_distance_across_A": 3.52, "interface_dipole_eV": -0.04, "alignment": "straddling (type I), with the lower conduction edge in WSe₂ and the higher valence edge in WSe₂"}, "standard_errors": {}, "definitions": {"valence_offset_eV": "The film's valence edge less the substrate's.", "conduction_offset_eV": "The film's conduction edge less the substrate's.", "work_of_separation_J_per_m2": "The energy to part the interface into two relaxed slabs, with the film still strained.", "shortest_distance_across_A": "The shortest distance between an atom of the substrate and one of the film.", "interface_dipole_eV": "How far joining raises the film's levels against the substrate's, from where a common vacuum level puts them."}, "search": ["the learned potential PET-MAD, with D3's dispersion, relaxed 32 placings, and has a work of separation of 0.26 J/m² for this one", "WSe₂ ends, before relaxing and in one cell of its face, in Se, W at 1.7 Å", "MgCl₂ ends, before relaxing and in one cell of its face, in Cl, Mg at 1.4 Å, Cl at 2.7 Å"], "other_endings": [], "bonding": "shortest distance across 3.52 Å (Cl–Se, the film's atom first); contacts within 1.17 times their covalent radii and 0.7 Å of both atoms' shortest: none", "structure": {"cell_A": [[9.898, 0.0, 0.0], [-4.949, 8.572, 0.0], [0.0, 0.0, 60.48]], "symbols": "Se W Se Se W Se Se W Se Se W Se Se W Se Se W Se Se W Se Se W Se Se W Se Se W Se Se W Se Se W Se Se W Se Se W Se Se W Se Se W Se Se W Se Se W Se Se W Se Se W Se Se W Se Se W Se Se W Se Se W Se Se W Se Se W Se Se W Se Se W Se Se W Se Se W Se Se W Se Se W Se Se W Se Se W Se Se W Se Se W Se Cl Mg Cl Cl Mg Cl Cl Mg Cl Cl Mg Cl Cl Mg Cl Cl Mg Cl Cl Mg Cl Cl Mg Cl Cl Mg Cl Cl Mg Cl Cl Mg Cl Cl Mg Cl Cl Mg Cl Cl Mg Cl Cl Mg Cl Cl Mg Cl Cl Mg Cl Cl Mg Cl Cl Mg Cl Cl Mg Cl Cl Mg Cl Cl Mg Cl Cl Mg Cl Cl Mg Cl Cl Mg Cl Cl Mg Cl Cl Mg Cl Cl Mg Cl", "substrate_atoms": 108, "positions_from_the_learned_potential_A": [[1.66, 0.95, 7.04], [0.0, 1.9, 8.7], [1.65, 0.95, 10.36], [-0.0, 1.9, 13.68], [1.65, 0.95, 15.35], [-0.0, 1.9, 17.01], [1.65, 0.95, 20.22], [-0.0, 1.9, 21.89], [1.65, 0.95, 23.55], [-0.03, 1.92, 26.87], [1.62, 0.96, 28.53], [-0.03, 1.92, 30.2], [0.01, 3.8, 7.04], [-1.65, 4.76, 8.7], [0.0, 3.8, 10.36], [-1.65, 4.76, 13.68], [-0.0, 3.81, 15.35], [-1.65, 4.76, 17.01], [-0.0, 3.81, 20.22], [-1.65, 4.76, 21.89], [-0.0, 3.81, 23.55], [-1.68, 4.77, 26.87], [-0.03, 3.82, 28.53], [-1.68, 4.77, 30.19], [-1.64, 6.66, 7.04], [-3.3, 7.61, 8.7], [-1.65, 6.66, 10.36], [-3.3, 7.62, 13.68], [-1.65, 6.67, 15.35], [-3.3, 7.62, 17.01], [-1.65, 6.67, 20.22], [-3.3, 7.62, 21.89], [-1.65, 6.67, 23.55], [-3.33, 7.63, 26.87], [-1.68, 6.68, 28.53], [-3.33, 7.63, 30.2], [4.96, 0.95, 7.04], [3.3, 1.9, 8.7], [4.95, 0.95, 10.36], [3.3, 1.9, 13.68], [4.95, 0.95, 15.35], [3.3, 1.9, 17.01], [4.95, 0.95, 20.22], [3.3, 1.9, 21.89], [4.95, 0.95, 23.55], [3.26, 1.92, 26.87], [4.91, 0.96, 28.53], [3.26, 1.92, 30.19], [3.31, 3.8, 7.04], [1.65, 4.76, 8.7], [3.3, 3.8, 10.36], [1.65, 4.76, 13.68], [3.3, 3.81, 15.35], [1.65, 4.76, 17.01], [3.3, 3.81, 20.22], [1.65, 4.76, 21.89], [3.3, 3.81, 23.55], [1.62, 4.78, 26.87], [3.26, 3.82, 28.52], [1.62, 4.78, 30.19], [1.66, 6.66, 7.04], [0.0, 7.61, 8.7], [1.65, 6.66, 10.36], [-0.0, 7.62, 13.68], [1.65, 6.67, 15.35], [-0.0, 7.62, 17.01], [1.65, 6.67, 20.22], [-0.0, 7.62, 21.89], [1.65, 6.67, 23.55], [-0.03, 7.63, 26.87], [1.62, 6.68, 28.53], [-0.03, 7.63, 30.2], [8.25, 0.95, 7.04], [6.6, 1.9, 8.7], [8.25, 0.95, 10.36], [6.6, 1.9, 13.68], [8.25, 0.95, 15.35], [6.6, 1.9, 17.01], [8.25, 0.95, 20.22], [6.6, 1.9, 21.89], [8.25, 0.95, 23.55], [6.57, 1.91, 26.87], [8.22, 0.96, 28.53], [6.56, 1.92, 30.19], [6.61, 3.8, 7.04], [4.95, 4.76, 8.7], [6.6, 3.8, 10.36], [4.95, 4.76, 13.68], [6.6, 3.81, 15.35], [4.95, 4.76, 17.01], [6.6, 3.81, 20.22], [4.95, 4.76, 21.89], [6.6, 3.81, 23.55], [4.92, 4.78, 26.86], [6.57, 3.82, 28.52], [4.92, 4.77, 30.18], [4.96, 6.66, 7.04], [3.3, 7.61, 8.7], [4.95, 6.66, 10.36], [3.3, 7.62, 13.68], [4.95, 6.67, 15.35], [3.3, 7.62, 17.01], [4.95, 6.67, 20.22], [3.3, 7.62, 21.89], [4.95, 6.67, 23.55], [3.27, 7.63, 26.87], [4.92, 6.68, 28.53], [3.27, 7.63, 30.2], [3.31, 3.14, 53.44], [5.43, 2.73, 52.11], [4.02, 1.1, 50.79], [3.31, 3.15, 47.71], [5.44, 2.74, 46.39], [4.02, 1.11, 45.08], [3.31, 3.15, 41.99], [5.44, 2.74, 40.67], [4.02, 1.11, 39.36], [3.31, 3.14, 36.28], [5.44, 2.73, 34.99], [4.04, 1.1, 33.64], [0.48, 5.59, 53.44], [2.6, 5.18, 52.11], [1.19, 3.55, 50.79], [0.49, 5.6, 47.71], [2.61, 5.19, 46.39], [1.19, 3.55, 45.08], [0.49, 5.6, 41.99], [2.61, 5.19, 40.67], [1.19, 3.55, 39.36], [0.49, 5.59, 36.28], [2.61, 5.19, 34.99], [1.2, 3.54, 33.64], [-0.22, 1.92, 53.44], [1.9, 1.51, 52.11], [-4.47, 8.45, 50.79], [-0.22, 1.92, 47.71], [1.9, 1.51, 46.39], [-4.46, 8.45, 45.08], [-0.22, 1.92, 41.99], [1.9, 1.51, 40.67], [-4.46, 8.45, 39.36], [-0.21, 1.92, 36.28], [1.91, 1.51, 34.98], [-4.47, 8.45, 33.63], [-2.34, 8.04, 53.44], [-0.23, 7.63, 52.11], [-1.64, 6.0, 50.79], [-2.34, 8.04, 47.71], [-0.22, 7.64, 46.39], [-1.63, 6.0, 45.08], [-2.34, 8.04, 41.99], [-0.22, 7.64, 40.67], [-1.63, 6.0, 39.36], [-2.34, 8.05, 36.28], [-0.22, 7.64, 34.99], [-1.63, 6.01, 33.64], [6.85, 4.37, 53.44], [-0.93, 3.96, 52.11], [7.55, 2.32, 50.79], [6.85, 4.37, 47.71], [-0.93, 3.96, 46.39], [7.56, 2.33, 45.08], [6.85, 4.37, 41.99], [-0.93, 3.96, 40.67], [7.56, 2.33, 39.36], [6.86, 4.37, 36.28], [-0.92, 3.96, 34.98], [7.57, 2.34, 33.64], [6.14, 0.69, 53.44], [8.26, 0.28, 52.11], [1.9, 7.22, 50.79], [6.14, 0.7, 47.71], [8.26, 0.29, 46.39], [1.9, 7.23, 45.08], [6.14, 0.7, 41.99], [8.26, 0.29, 40.67], [1.9, 7.23, 39.36], [6.15, 0.69, 36.28], [8.27, 0.29, 34.98], [1.9, 7.22, 33.64], [4.02, 6.82, 53.44], [6.14, 6.41, 52.11], [4.73, 4.77, 50.79], [4.02, 6.82, 47.71], [6.14, 6.41, 46.39], [4.73, 4.78, 45.08], [4.02, 6.82, 41.99], [6.14, 6.41, 40.67], [4.73, 4.78, 39.36], [4.02, 6.83, 36.28], [6.14, 6.42, 34.99], [4.73, 4.77, 33.67]], "relaxed_positions_A": [[1.66, 0.95, 7.04], [0.0, 1.9, 8.7], [1.65, 0.95, 10.36], [0.0, 1.9, 13.68], [1.65, 0.95, 15.35], [0.0, 1.9, 17.01], [1.65, 0.95, 20.22], [0.0, 1.9, 21.89], [1.65, 0.95, 23.55], [-0.03, 1.92, 26.85], [1.62, 0.96, 28.51], [-0.03, 1.92, 30.18], [0.01, 3.8, 7.04], [-1.65, 4.76, 8.7], [0.0, 3.8, 10.36], [-1.65, 4.76, 13.68], [0.0, 3.81, 15.35], [-1.65, 4.76, 17.01], [0.0, 3.81, 20.22], [-1.65, 4.76, 21.89], [0.0, 3.81, 23.55], [-1.67, 4.77, 26.84], [-0.03, 3.82, 28.51], [-1.68, 4.77, 30.17], [-1.64, 6.66, 7.04], [-3.3, 7.61, 8.7], [-1.65, 6.66, 10.36], [-3.3, 7.62, 13.68], [-1.65, 6.67, 15.35], [-3.3, 7.62, 17.01], [-1.65, 6.67, 20.22], [-3.3, 7.62, 21.89], [-1.65, 6.67, 23.55], [-3.32, 7.63, 26.84], [-1.68, 6.67, 28.51], [-3.32, 7.63, 30.18], [4.96, 0.95, 7.04], [3.3, 1.9, 8.7], [4.95, 0.95, 10.36], [3.3, 1.9, 13.68], [4.95, 0.95, 15.35], [3.3, 1.9, 17.01], [4.95, 0.95, 20.22], [3.3, 1.9, 21.89], [4.95, 0.95, 23.55], [3.27, 1.91, 26.84], [4.92, 0.96, 28.51], [3.27, 1.92, 30.17], [3.31, 3.8, 7.04], [1.65, 4.76, 8.7], [3.3, 3.8, 10.36], [1.65, 4.76, 13.68], [3.3, 3.81, 15.35], [1.65, 4.76, 17.01], [3.3, 3.81, 20.22], [1.65, 4.76, 21.89], [3.3, 3.81, 23.55], [1.62, 4.78, 26.84], [3.27, 3.82, 28.5], [1.63, 4.78, 30.18], [1.66, 6.66, 7.04], [0.0, 7.61, 8.7], [1.65, 6.66, 10.36], [0.0, 7.62, 13.68], [1.65, 6.67, 15.35], [0.0, 7.62, 17.01], [1.65, 6.67, 20.22], [0.0, 7.62, 21.89], [1.65, 6.67, 23.55], [-0.03, 7.63, 26.85], [1.62, 6.68, 28.51], [-0.03, 7.63, 30.18], [8.25, 0.95, 7.04], [6.6, 1.9, 8.7], [8.25, 0.95, 10.36], [6.6, 1.9, 13.68], [8.25, 0.95, 15.35], [6.6, 1.9, 17.01], [8.25, 0.95, 20.22], [6.6, 1.9, 21.89], [8.25, 0.95, 23.55], [6.57, 1.91, 26.84], [8.22, 0.96, 28.51], [6.56, 1.91, 30.17], [6.61, 3.8, 7.04], [4.95, 4.76, 8.7], [6.6, 3.8, 10.36], [4.95, 4.76, 13.68], [6.6, 3.81, 15.35], [4.95, 4.76, 17.01], [6.6, 3.81, 20.22], [4.95, 4.76, 21.89], [6.6, 3.81, 23.55], [4.92, 4.77, 26.84], [6.57, 3.82, 28.5], [4.92, 4.77, 30.16], [4.96, 6.66, 7.04], [3.3, 7.61, 8.7], [4.95, 6.66, 10.36], [3.3, 7.62, 13.68], [4.95, 6.67, 15.35], [3.3, 7.62, 17.01], [4.95, 6.67, 20.22], [3.3, 7.62, 21.89], [4.95, 6.67, 23.55], [3.27, 7.63, 26.84], [4.92, 6.68, 28.51], [3.28, 7.63, 30.18], [3.31, 3.14, 53.44], [5.43, 2.73, 52.11], [4.02, 1.1, 50.79], [3.32, 3.15, 47.71], [5.44, 2.74, 46.39], [4.02, 1.1, 45.07], [3.32, 3.15, 41.99], [5.44, 2.74, 40.67], [4.02, 1.1, 39.35], [3.31, 3.14, 36.3], [5.44, 2.74, 34.98], [4.04, 1.1, 33.65], [0.49, 5.59, 53.44], [2.6, 5.18, 52.11], [1.19, 3.55, 50.79], [0.49, 5.59, 47.71], [2.61, 5.19, 46.39], [1.2, 3.55, 45.07], [0.49, 5.59, 41.99], [2.61, 5.19, 40.67], [1.2, 3.55, 39.35], [0.49, 5.59, 36.3], [2.61, 5.19, 34.98], [1.2, 3.55, 33.64], [-0.22, 1.92, 53.44], [1.9, 1.51, 52.11], [-4.46, 8.45, 50.79], [-0.22, 1.92, 47.71], [1.9, 1.51, 46.39], [-4.46, 8.45, 45.07], [-0.22, 1.92, 41.99], [1.9, 1.51, 40.67], [-4.46, 8.45, 39.35], [-0.21, 1.92, 36.29], [1.9, 1.51, 34.96], [-4.47, 8.45, 33.64], [-2.34, 8.04, 53.44], [-0.22, 7.63, 52.11], [-1.64, 6.0, 50.79], [-2.34, 8.04, 47.71], [-0.22, 7.64, 46.39], [-1.63, 6.0, 45.07], [-2.34, 8.04, 41.99], [-0.22, 7.64, 40.67], [-1.63, 6.0, 39.35], [-2.34, 8.05, 36.3], [-0.22, 7.64, 34.97], [-1.63, 6.01, 33.65], [6.85, 4.37, 53.44], [-0.93, 3.96, 52.11], [7.56, 2.32, 50.79], [6.85, 4.37, 47.71], [-0.92, 3.96, 46.39], [7.56, 2.33, 45.07], [6.85, 4.37, 41.99], [-0.92, 3.96, 40.67], [7.56, 2.33, 39.35], [6.86, 4.37, 36.3], [-0.92, 3.96, 34.97], [7.57, 2.34, 33.65], [6.14, 0.69, 53.44], [8.26, 0.28, 52.11], [1.9, 7.22, 50.79], [6.14, 0.7, 47.71], [8.27, 0.29, 46.39], [1.9, 7.23, 45.07], [6.14, 0.7, 41.99], [8.27, 0.29, 40.67], [1.9, 7.23, 39.35], [6.15, 0.69, 36.3], [8.27, 0.29, 34.96], [1.9, 7.22, 33.64], [4.02, 6.82, 53.44], [6.14, 6.41, 52.11], [4.73, 4.77, 50.79], [4.02, 6.82, 47.71], [6.15, 6.41, 46.39], [4.73, 4.78, 45.07], [4.02, 6.82, 41.99], [6.15, 6.41, 40.67], [4.73, 4.78, 39.35], [4.02, 6.83, 36.3], [6.15, 6.42, 34.98], [4.73, 4.78, 33.67]], "largest_force_eV_per_A": 0.018}, "run_times": ["structure search with the learned potential PET-MAD and D3 (192 atoms): 302 s on 16 vCPUs (AMD EPYC).", "r²SCAN+rVV10 potentials and edges of a bulk crystal in our DFT code, 2 runs (3 to 6 atoms): 4 to 6 s each on 16 vCPUs (AMD EPYC).", "HSE06 band edges of a bulk crystal in our DFT code, 2 runs (3 to 6 atoms): 5 to 15 s each on 16 vCPUs (AMD EPYC).", "r²SCAN+rVV10 relaxation of a slab in our DFT code, 3 runs (84 to 192 atoms): 25 to 477 s each on 16 vCPUs (AMD EPYC, Intel Xeon).", "r²SCAN+rVV10 single point of a slab in our DFT code (192 atoms): 427 s on 60 vCPUs (AMD EPYC).", "r²SCAN+rVV10 single point of a slab in our DFT code, 2 runs (84 to 108 atoms): 71 to 327 s each on 16 vCPUs (AMD EPYC)."]}